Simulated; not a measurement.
{"series": "Adsorption of HfCl4 on GaN(10-10)", "what_changes": "how the surface is ended", "about": "These values are gathered from the members' own records, and the series may have further members that aren't given here. A pair of members is compared in the methods that have both. The methods disagree on it if two put it in opposite orders, each by more than any stated margin, and it's otherwise too close to tell if one is within that margin. Signs are counted likewise. A percentage is null where the mean size is within the margin. Agreement between methods doesn't show that they're right.", "quantities": [{"quantity": "adsorption energy, in eV", "methods_and_checks": ["Plane-wave PAW DFT, with one adsorbate in a periodic slab's cell. A learned potential proposed the poses, r²SCAN+rVV10 relaxed the best, and the other functionals took its lowest structure, which they relaxed again on metals and left as it was elsewhere, so another form may be lower in them. Each value is for the lowest structure found in which the adsorbate stays whole, counted from the clean slab and the free adsorbate, and is negative for binding. A member that reacted in every start, or in effect in its lowest structure, is missing. Reactions weren't searched for and no barrier was calculated, so a member with no remark on a lower product may be only metastable too. Members can also differ in their cell, as each one's coverage shows, and unlike surfaces in their slab's thickness and in how fully they're ended."], "members": [{"member": "bare GaN(10-10)", "note": "1.0 per nm²; Hf bonded to the surface's N at 2.10 Å; its class is unchecked against measurements", "r²SCAN+rVV10": -3.96, "rev-vdW-DF2": -3.43, "RPBE-D3": -3.29, "HSE06-D3": -4.37, "ωB97M-V": -4.16}, {"member": "GaN(10-10), with one F on each top Ga and one H on each top N", "note": "1.0 per nm²; Hf bonded to the surface's F at 2.26 Å, hydrogen-bonded; the search also met a lower product of a reaction, at -1.72 eV in r²SCAN+rVV10; its class is unchecked against measurements", "r²SCAN+rVV10": -1.68, "rev-vdW-DF2": -1.31, "RPBE-D3": -1.2, "HSE06-D3": -1.74, "ωB97M-V": -1.78}, {"member": "GaN(10-10), with one NH₂ on each top Ga and one H on each top N", "note": "1.0 per nm²; Hf bonded to the surface's N at 2.31 Å, hydrogen-bonded; its class is unchecked against measurements", "r²SCAN+rVV10": -2.46, "rev-vdW-DF2": -2.06, "RPBE-D3": -2.18, "HSE06-D3": -2.66, "ωB97M-V": -2.62}, {"member": "GaN(10-10), with one OH on each top Ga and one H on each top N", "note": "1.0 per nm²; Hf bonded to the surface's O at 2.22 Å, hydrogen-bonded; its class is unchecked against measurements", "r²SCAN+rVV10": -2.54, "rev-vdW-DF2": -2.13, "RPBE-D3": -2.03, "HSE06-D3": -2.66, "ωB97M-V": -2.72}], "agreement": {"margin": 0.05, "all methods": {"on_each_member's_sign": {"agree": 4, "disagree": 0}, "on_each_pair's_order": {"agree": 5, "disagree": 1}}, "rev-vdW-DF2 against r²SCAN+rVV10": {"on_each_member's_sign": {"agree": 4, "disagree": 0}, "on_each_pair's_order": {"agree": 6, "disagree": 0}, "mean_difference": 0.427, "mean_absolute_difference_as_percent_of_the_mean_size": 16.1, "mean_absolute_difference_in_changes_between_members_as_percent_of_their_mean_size": 7.1}, "RPBE-D3 against r²SCAN+rVV10": {"on_each_member's_sign": {"agree": 4, "disagree": 0}, "on_each_pair's_order": {"agree": 5, "disagree": 1}, "mean_difference": 0.485, "mean_absolute_difference_as_percent_of_the_mean_size": 18.2, "mean_absolute_difference_in_changes_between_members_as_percent_of_their_mean_size": 17.3}, "HSE06-D3 against r²SCAN+rVV10": {"on_each_member's_sign": {"agree": 4, "disagree": 0}, "on_each_pair's_order": {"agree": 5, "disagree": 0, "too_close_to_tell": 1}, "mean_difference": -0.198, "mean_absolute_difference_as_percent_of_the_mean_size": 7.4, "mean_absolute_difference_in_changes_between_members_as_percent_of_their_mean_size": 16.3}, "ωB97M-V against r²SCAN+rVV10": {"on_each_member's_sign": {"agree": 4, "disagree": 0}, "on_each_pair's_order": {"agree": 6, "disagree": 0}, "mean_difference": -0.16, "mean_absolute_difference_as_percent_of_the_mean_size": 6.0, "mean_absolute_difference_in_changes_between_members_as_percent_of_their_mean_size": 4.6}}}]}